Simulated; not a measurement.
{"series": "Selective deposition: Mn(iPr-amd)₂ [bis(N,N'-diisopropylacetamidinato)manganese] on a layer of SiMe₃(NMe₂) [(dimethylamino)trimethylsilane] on each surface", "what_changes": "the surface", "about": "These values are gathered from the members' own records, and the series may have further members that aren't given here. A pair of members is compared in the methods that have both. The methods disagree on it if two put it in opposite orders, each by more than any stated margin, and it's otherwise too close to tell if one is within that margin. Signs are counted likewise. A percentage is null where the mean size is within the margin. Agreement between methods doesn't show that they're right.", "quantities": [{"quantity": "the whole precursor's adsorption energy on the full layer, in eV", "methods_and_checks": ["Plane-wave PAW DFT on slabs in the DFT code. Learned potentials proposed the structures, r²SCAN+rVV10 converged them, and any other method is a single point on those. Energies have no zero-point terms. Each member has the fastest of its searched reactions, by transition-state theory at 250 °C and 10 Pa, so the sort can change along the series. A product can fall back until its by-product leaves, or until a further step uses it up, which is assumed to take a second. An H atom that splits off an arriving molecule on a metal is assumed not to return. The layer is one packing in a small periodic cell, on an ideal slab, and a missing molecule repeats in every cell. A real layer has a range of gaps, and boundaries and dirt, and can spread aside to make room. A co-reactant can also change it, as by hydrolysing a silane's remaining ligands. So these numbers don't say whether a real film grows. No barrier in a layer has been checked against a measurement. Forty cases on layers were searched again, from another seed and with twice the effort. In r²SCAN+rVV10, 76 bound states moved by 0.06 eV on average (5% of the binding), and three were lower by 0.2 to 0.9 eV. 126 reactions' tops moved by 0.15 eV (13% of their mean distance from the gas's level): 12 were lower by 0.2 to 1.3 eV, and 14 higher by 0.2 to 1.0. So the fastest rate at 250 °C moved over a hundredfold on 17 of 75 faces. Both searches share their potentials and their rules for sites, and can miss the same path. These are calculated steps on ideal slabs, and no forecast of whether or where a film grows, even where the methods agree. A rule that we built on such steps called 22 of 50 published cases of selective deposition rightly (44%), where always saying “no selectivity” gets 25."], "members": [{"member": "amorphous SiO₂ with 4.1 OH per nm²", "r²SCAN+rVV10": -0.86, "rev-vdW-DF2": -0.76, "optB88-vdW": -1.29, "HSE06-D3(BJ)": -0.93, "ωB97M-V": -1.07}]}, {"quantity": "the energy of the fastest reaction's top on the full layer, from the reactants, in eV", "methods_and_checks": ["Plane-wave PAW DFT on slabs in the DFT code. Learned potentials proposed the structures, r²SCAN+rVV10 converged them, and any other method is a single point on those. Energies have no zero-point terms. Each member has the fastest of its searched reactions, by transition-state theory at 250 °C and 10 Pa, so the sort can change along the series. A product can fall back until its by-product leaves, or until a further step uses it up, which is assumed to take a second. An H atom that splits off an arriving molecule on a metal is assumed not to return. The layer is one packing in a small periodic cell, on an ideal slab, and a missing molecule repeats in every cell. A real layer has a range of gaps, and boundaries and dirt, and can spread aside to make room. A co-reactant can also change it, as by hydrolysing a silane's remaining ligands. So these numbers don't say whether a real film grows. No barrier in a layer has been checked against a measurement. Forty cases on layers were searched again, from another seed and with twice the effort. In r²SCAN+rVV10, 76 bound states moved by 0.06 eV on average (5% of the binding), and three were lower by 0.2 to 0.9 eV. 126 reactions' tops moved by 0.15 eV (13% of their mean distance from the gas's level): 12 were lower by 0.2 to 1.3 eV, and 14 higher by 0.2 to 1.0. So the fastest rate at 250 °C moved over a hundredfold on 17 of 75 faces. Both searches share their potentials and their rules for sites, and can miss the same path. These are calculated steps on ideal slabs, and no forecast of whether or where a film grows, even where the methods agree. A rule that we built on such steps called 22 of 50 published cases of selective deposition rightly (44%), where always saying “no selectivity” gets 25."], "members": [{"member": "amorphous SiO₂ with 4.1 OH per nm²", "note": "O–H* + Mn(iPr-amd)₂ → O–Mn(iPr-amd)* + HiPr-amd.", "r²SCAN+rVV10": 2.13, "rev-vdW-DF2": 2.58, "optB88-vdW": 1.89, "HSE06-D3(BJ)": 2.28, "ωB97M-V": 1.72}]}]}